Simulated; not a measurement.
{"title": "Ordered monolayers of R–NH₂ (R = dodecyl) on bare rutile GeO₂(110)", "method": "Plane-wave PAW DFT in VASP 6.6.1, at 0 K with no vibrations. rev-vdW-DF2 relaxed the structures, and r²SCAN+rVV10, optB88-vdW and BEEF-vdW are single points on those. The three vdW-DFs use VASP's recommended PAW datasets at 500 eV, and r²SCAN+rVV10 harder ones at 600 eV. The single points have real-space projectors, a dipole correction and on a metal a finer mesh of k-points than the relaxations. Smearing is Gaussian, of 0.15 eV on a metal and otherwise 0.03, and energies are extrapolated to none. At each density, rigid molecules with extended chains were packed from random starts, the learned potential PET-MAD-S with D3 relaxed and varied the best of those, and DFT relaxed the lowest few. The free molecule is the lowest of up to four conformers, with its chain extended. A second search on the potential began from the lowest arrangements of the heads and their protons that it had found with ethyl tails.", "known_errors": "This kind of calculation missed our marks against measured monolayers, each of which was compared at its measured density, or else at the one with the lowest energy per molecule. For 33 layers the change of work function was off by 0.5 to 0.6 eV (69 to 87%, by the functional), mostly too negative, which is about as poor as guessing one value. Only 8 of those were measured from a clean face, and there rev-vdW-DF2 was off by 0.4 eV (56%). The tilts of 22 were off by 23° (109%), mostly too large. The thicknesses of 13 were off by 18%, and the densities of 18 by 19%, both mostly too small. The energies are unchecked. A second, harder search of 55 random layers found a packing over 0.1 eV lower for 3 of them, by up to 0.3 eV (16%). It moved their changes of work function, which depend strongly on the packing, by about 0.14 eV (12%) on average, and by up to 1.6 eV. Finer k-points moved 16 layers' energies by at most 0.02 eV (0.3% on average). The layer is a perfect crystal with at most three molecules in its cell, on a flat face. So small a cell can space the heads unevenly, which overstates a layer's crowding. A real layer has disordered chains, domains and pinholes, and may rebuild the face, as thiolates do on Cu, Ag and Au by binding adatoms. The search started from the stated form of the head, with acidic protons free to move, so another form may be lower. No barrier to forming the layer, or to its falling apart, was calculated. The energies leave out the entropy that a gas loses on binding, and any solvent, so they don't by themselves say which density forms. ", "face": {"name": "bare rutile GeO₂(110)", "made": "The slab was cut from the bulk crystal, with 4 trilayers, of which the lowest 2 are held. Its back is bare and relaxed. It keeps the lattice constants of r²SCAN+rVV10, and was relaxed again in each layer's own cell.", "caveat": "Binding on this face changes with the number of layers. On the bare slab, split water is bound about 0.1 eV (7%) more weakly than with five or six."}, "molecule": {"formula": "C₁₂H₂₇N", "smiles": "NCCCCCCCCCCCC", "R": "dodecyl"}, "equation": "R–NH₂ → RNH₂*", "notation": "* marks what is on the face, and a negative energy is downhill from the clean face and the gas. A tilt is from the face's normal, and the thickness runs from the clean face's highest atom to each molecule's highest, both other than H, and is averaged over the cell's molecules. The change of work function is that of the vacuum level over the face, against that under the slab. It leaves out band bending.", "layers": [{"molecules_per_nm²": 4.2, "area_per_molecule_Å²": 23.8, "molecules_in_the_cell": 3, "k_points": "2×3", "energy_of_the_equation_per_molecule_eV": {"rev-vdW-DF2": -2.31, "r²SCAN+rVV10": -2.44, "optB88-vdW": -2.77, "BEEF-vdW": -1.85}, "energy_per_area_in_rev-vdW-DF2_eV_per_nm²": -9.7, "change_of_work_function_eV": {"rev-vdW-DF2": -2.91, "r²SCAN+rVV10": -2.97, "optB88-vdW": -2.92, "BEEF-vdW": -2.9}, "tilt_of_each_tail_degrees": [43, 43, 40], "thickness_Å": 12.7, "gauche_bonds_within_the_cell's_tails": 0, "each_molecule's_bonds_to_the_face_Å": ["N–Ge 2.09", "none", "N–Ge 2.06"], "packings_relaxed_with_the_potential": 234, "DFT's_other_packings_above_it_eV_per_molecule": [0.03, 0.11], "notes_on_the_results": {"doubts": ["Not every molecule has a bond to the face, going by distances."]}}, {"molecules_per_nm²": 3.74, "area_per_molecule_Å²": 26.8, "molecules_in_the_cell": 2, "k_points": "2×3", "energy_of_the_equation_per_molecule_eV": {"rev-vdW-DF2": -2.43, "r²SCAN+rVV10": -2.62, "optB88-vdW": -2.88, "BEEF-vdW": -1.89}, "energy_per_area_in_rev-vdW-DF2_eV_per_nm²": -9.1, "change_of_work_function_eV": {"rev-vdW-DF2": -3.23, "r²SCAN+rVV10": -3.31, "optB88-vdW": -3.24, "BEEF-vdW": -3.23}, "tilt_of_each_tail_degrees": [50, 42], "thickness_Å": 11.5, "gauche_bonds_within_the_cell's_tails": 0, "each_molecule's_bonds_to_the_face_Å": ["N–Ge 2.16", "N–Ge 2.09"], "packings_relaxed_with_the_potential": 236, "DFT's_other_packings_above_it_eV_per_molecule": [0.0, 0.11]}, {"molecules_per_nm²": 2.8, "area_per_molecule_Å²": 35.7, "molecules_in_the_cell": 1, "k_points": "3×3", "energy_of_the_equation_per_molecule_eV": {"rev-vdW-DF2": -2.69, "r²SCAN+rVV10": -2.92, "optB88-vdW": -3.16, "BEEF-vdW": -2.11}, "energy_per_area_in_rev-vdW-DF2_eV_per_nm²": -7.5, "change_of_work_function_eV": {"rev-vdW-DF2": -2.76, "r²SCAN+rVV10": -2.82, "optB88-vdW": -2.76, "BEEF-vdW": -2.75}, "tilt_of_each_tail_degrees": [61], "thickness_Å": 8.2, "gauche_bonds_within_the_cell's_tails": 0, "each_molecule's_bonds_to_the_face_Å": ["N–Ge 2.10"], "packings_relaxed_with_the_potential": 239, "DFT's_other_packings_above_it_eV_per_molecule": [0.0, 0.0]}], "between_the_densities": {"molecules_per_nm²_with_the_lowest_energy_per_molecule": {"rev-vdW-DF2": 2.8, "r²SCAN+rVV10": 2.8, "optB88-vdW": 2.8, "BEEF-vdW": 2.8}, "one_density_is_within_0.05_eV_of_the_lowest_in_every_method": true, "energy_of_each_added_molecule_eV": {"from 2.80 to 3.74 per nm²": {"rev-vdW-DF2": -1.6, "r²SCAN+rVV10": -1.7, "optB88-vdW": -2.0, "BEEF-vdW": -1.3}, "from 3.74 to 4.20 per nm²": {"rev-vdW-DF2": -1.3, "r²SCAN+rVV10": -1.0, "optB88-vdW": -1.9, "BEEF-vdW": -1.5}}, "note": "An added molecule's energy is a small difference between two layers, which magnifies their errors several times."}, "structure_of_one_layer": {"molecules_per_nm²": 3.74, "cell_Å": [[6.976, 5.041, 0.0], [-3.643, 5.041, 0.0], [0.0, 0.0, 48.0]], "atoms_Å": ["O 5.15 7.56 1.00 held", "Ge 6.97 5.04 2.46 held", "Ge -0.66 3.36 2.07 held", "O 0.48 1.78 2.16 held", "O -1.81 4.94 2.16 held", "O 5.15 7.56 3.44 held", "O 6.97 5.04 4.26 held", "Ge 5.15 7.56 5.28 held", "Ge 1.16 0.84 5.51 held", "O -1.38 4.35 5.39 held", "O 0.05 2.37 5.39 held", "O 6.97 5.04 6.68 held", "O 5.16 7.59 7.30", "Ge 6.96 5.06 8.67", "Ge -0.67 3.37 8.56", "O 0.44 1.83 8.56", "O -1.78 4.91 8.62", "O 5.15 7.54 9.79", "O 6.91 5.11 10.56", "Ge 5.12 7.60 11.72", "Ge 1.13 0.88 11.86", "O -1.39 4.36 11.72", "O 0.00 2.44 11.91", "O 6.98 5.02 13.03", "O 0.50 4.20 1.00 held", "Ge 2.32 1.68 2.46 held", "Ge 1.67 5.04 2.07 held", "O 2.81 3.46 2.16 held", "O 0.52 6.62 2.16 held", "O 0.50 4.20 3.44 held", "O 2.32 1.68 4.26 held", "Ge 0.50 4.20 5.28 held", "Ge 3.49 2.52 5.51 held", "O 0.95 6.03 5.39 held", "O 2.38 4.05 5.39 held", "O 2.32 1.68 6.68 held", "O 0.47 4.20 7.30", "Ge 2.31 1.70 8.67", "Ge 1.64 5.04 8.45", "O 2.77 3.51 8.54", "O 0.55 6.59 8.60", "O 0.52 4.20 9.79", "O 2.28 1.75 10.56", "Ge 0.49 4.26 11.70", "Ge 3.47 2.57 11.88", "O 0.99 6.08 11.67", "O 2.36 4.15 11.82", "O 2.33 1.68 13.03", "O 2.83 5.88 1.00 held", "Ge 4.65 3.36 2.46 held", "Ge 3.99 6.72 2.07 held", "O 5.13 5.14 2.16 held", "O 2.85 8.31 2.16 held", "O 2.83 5.88 3.44 held", "O 4.65 3.36 4.26 held", "Ge 2.83 5.88 5.28 held", "Ge 5.81 4.20 5.51 held", "O 3.28 7.71 5.39 held", "O 4.70 5.73 5.39 held", "O 4.65 3.36 6.68 held", "O 2.81 5.90 7.26", "Ge 4.64 3.38 8.66", "Ge 4.00 6.74 8.45", "O 5.10 5.20 8.54", "O 2.87 8.27 8.60", "O 2.85 5.86 9.66", "O 4.60 3.44 10.54", "Ge 2.81 5.91 11.43", "Ge 5.77 4.23 11.88", "O 3.23 7.69 11.71", "O 4.61 5.78 11.87", "O 4.64 3.37 13.04", "N 4.75 7.68 13.85", "C 5.71 7.19 14.88", "C 5.24 5.91 15.57", "C 6.37 5.37 16.46", "C 6.03 4.09 17.21", "C 7.20 3.59 18.07", "C 6.89 2.35 18.91", "C 8.07 1.86 19.74", "C 7.78 0.59 20.54", "C 8.96 0.12 21.39", "C 8.67 -1.15 22.19", "C 9.89 -1.68 22.94", "C 9.60 -2.93 23.77", "H 4.45 8.67 13.95", "H 3.88 7.15 13.91", "H 6.66 6.95 14.37", "H 5.88 7.98 15.63", "H 4.34 6.11 16.18", "H 4.98 5.15 14.81", "H 7.26 5.20 15.82", "H 6.66 6.15 17.20", "H 5.14 4.25 17.86", "H 5.74 3.30 16.48", "H 7.52 4.41 18.75", "H 8.07 3.39 17.42", "H 6.55 1.53 18.25", "H 6.03 2.57 19.58", "H 8.94 1.68 19.06", "H 8.40 2.67 20.43", "H 7.49 -0.22 19.84", "H 6.90 0.76 21.19", "H 9.84 -0.05 20.73", "H 9.25 0.93 22.09", "H 8.30 -1.94 21.50", "H 7.84 -0.96 22.90", "H 10.70 -1.89 22.22", "H 10.28 -0.89 23.61", "H 9.20 -3.74 23.13", "H 10.51 -3.31 24.26", "H 8.85 -2.73 24.55", "N 0.42 4.57 13.77", "C 1.52 5.25 14.50", "C 1.45 4.96 16.00", "C 2.03 3.60 16.36", "C 1.82 3.23 17.83", "C 2.57 1.97 18.25", "C 2.34 1.58 19.71", "C 3.19 0.39 20.15", "C 2.94 -0.03 21.60", "C 3.81 -1.20 22.05", "C 3.49 -1.70 23.46", "C 4.41 -2.83 23.91", "C 4.02 -3.42 25.27", "H -0.43 5.17 13.83", "H 0.25 3.65 14.18", "H 2.48 4.88 14.10", "H 1.42 6.33 14.28", "H 2.01 5.75 16.53", "H 0.40 5.05 16.34", "H 1.60 2.80 15.72", "H 3.11 3.60 16.13", "H 2.14 4.08 18.47", "H 0.73 3.11 18.04", "H 3.65 2.12 18.07", "H 2.27 1.13 17.59", "H 1.27 1.35 19.87", "H 2.56 2.45 20.36", "H 3.01 -0.47 19.48", "H 4.27 0.64 20.02", "H 1.87 -0.31 21.71", "H 3.10 0.83 22.27", "H 3.71 -2.04 21.34", "H 4.88 -0.90 22.00", "H 2.44 -2.04 23.49", "H 3.56 -0.86 24.18", "H 4.40 -3.63 23.15", "H 5.45 -2.46 23.95", "H 3.00 -3.84 25.24", "H 4.70 -4.23 25.57", "H 4.04 -2.65 26.06"]}, "run_times": ["rev-vdW-DF2 relaxation of a molecule in VASP, with the learned potential PET-MAD-S choosing the steps, 2 runs (40 atoms): 335 to 375 s each on 32 vCPUs (AMD EPYC).", "single points of a molecule in VASP, in rev-vdW-DF2, optB88-vdW, BEEF-vdW (40 atoms): 439 s on 32 vCPUs (AMD EPYC).", "single points of a molecule in VASP, in r²SCAN+rVV10 (40 atoms): 391 s on 32 vCPUs (AMD EPYC).", "search over packings with the learned potential PET-MAD-S and D3, 12 runs (92 to 216 atoms): 357 to 1,863 s each on 32 vCPUs (AMD EPYC, Intel Xeon).", "rev-vdW-DF2 relaxation in VASP, with the learned potential PET-MAD-S choosing the steps, 16 runs (72 to 216 atoms): 492 to 2,143 s each on 32 vCPUs (AMD EPYC, Intel Xeon).", "single points in VASP, in rev-vdW-DF2, optB88-vdW, BEEF-vdW, 5 runs (72 to 216 atoms): 597 to 4,071 s each on 32 vCPUs (AMD EPYC, Intel Xeon).", "single points in VASP, in r²SCAN+rVV10, 6 runs (48 to 216 atoms): 664 to 2,578 s each on 32 vCPUs (AMD EPYC, Intel Xeon).", "single points in VASP, in rev-vdW-DF2, with spin, 3 runs (88 to 216 atoms): 599 to 2,152 s each on 32 vCPUs (AMD EPYC, Intel Xeon).", "search over packings with the learned potential PET-MAD-S and D3, 6 runs (58 to 88 atoms): 200 to 559 s each on 16 vCPUs (AMD EPYC, Intel Xeon).", "rev-vdW-DF2 relaxation in VASP, with the learned potential PET-MAD-S choosing the steps, 3 runs (48 atoms): 710 to 1,303 s each on 16 vCPUs (AMD EPYC).", "single points in VASP, in rev-vdW-DF2, optB88-vdW, BEEF-vdW (48 atoms): 1,333 s on 16 vCPUs (AMD EPYC)."]}